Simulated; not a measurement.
{"formula": "Sc2WO6", "space_group": "P321", "property": "elastic stiffness", "method": {"name": "r²SCAN, from the stresses under strains of about 1% with the atoms relaxed, at 0 K", "program": "dft", "known_error": "In our tests of r²SCAN on semiconductors and insulators without moments, the bulk modulus was typically 6% from the measured one (167 crystals), and the shear modulus 4%, mostly too high (57)."}, "notes": ["The constants are the independent ones, in Voigt's notation, with x along a and y in the plane of a and b.", "The first three moduli are a polycrystal's, as Hill's means of Reuss's and Voigt's bounds, and they give the sound speeds and the Debye temperature. The hydrostatic bulk modulus is a single crystal's, in the limit of zero pressure. The minimum conductivity is Cahill's estimate of what vibrations alone would carry in the same solid fully disordered, at high temperature, and isn't the crystal's.", "An elastically stable crystal can still have unstable vibrations.", "The values leave out spin–orbit coupling.", "The remaining notes are on the crystal's structure and ground state.", "In a wide-gap oxide of Ti, V, Nb, Ta, Mo or W, the gap in r²SCAN is typically 0 to 15% below the measured edge of absorption, by our tests."], "structure": {"cell": {"a": 8.737, "c": 4.773}, "sites": [["Sc", "3e", 0.3665, 0, 0], ["Sc", "3f", 0.7027, 0, 0.5], ["W", "1a", 0, 0, 0], ["W", "2d", "1/3", "2/3", 0.4995], ["O", "6g", 0.0891, 0.2094, 0.2226], ["O", "6g", 0.1245, 0.5805, 0.2746], ["O", "6g", 0.2229, 0.4568, 0.7248]], "relaxed_in": "r²SCAN", "starting_structure": "a guess, made by putting other elements into another crystal's structure, and relaxing or resizing it with learned potentials"}, "values": {"bulk_modulus_GPa": 172, "shear_modulus_GPa": 74.5, "young_modulus_GPa": 195, "poisson_ratio": 0.31, "elastically_stable": true, "elastic_constants_GPa": {"C11": 284, "C12": 116, "C13": 132, "C33": 223, "C44": 78.7, "C14": -1.3}, "density_g_per_cm3": 5.84, "hydrostatic_bulk_modulus_GPa": 171, "bulk_modulus_bounds_GPa": [171, 172], "shear_modulus_bounds_GPa": [73.3, 75.7], "universal_anisotropy_index": 0.18, "bulk_over_shear_modulus": 2.3, "young_moduli_along_x_y_z_GPa": [199, 199, 136], "linear_compressibilities_along_x_y_z_per_TPa": [1.67, 1.67, 2.51], "longitudinal_sound_speed_km_per_s": 6.81, "transverse_sound_speed_km_per_s": 3.57, "mean_sound_speed_km_per_s": 4.0, "debye_temperature_K": 524, "minimum_lattice_thermal_conductivity_W_per_m_K": 1.5}, "ground_state": {"method": "r²SCAN", "program": "dft", "energy_above_hull_meV_per_atom": 0, "magnetic_order": "none"}, "run_times": {"this_property": ["r²SCAN relaxation in a fixed cell for the elastic constants, 5 runs (27 atoms, 72 k-points): from 18 s (4 steps) to 43 s (6 steps) on 16 vCPUs (AMD EPYC), summing to 2.9 min."]}}